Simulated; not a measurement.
{"material": "R-3m RbSmO₂(10-14) on F-43m BN(110)", "family": "junctions of semiconductors and insulators", "design": {"substrate": "BN F-43m", "film": "RbSmO2", "fit": 1}, "method": "One abrupt interface between two stoichiometric slabs in vacuum, at 0 K, with the film strained to the substrate. Indices are on the axes of each space group's standard setting. Each crystal was relaxed beforehand in r²SCAN+rVV10 in VASP. The learned potential PET-MAD ranked its faces and endings, and with D3 chose the arrangement, and but for magnetic metals and some other magnets set the film's thinning and inner displacements and each slab's far face, which DFT holds as they are. r²SCAN+rVV10 in our DFT code (PAW, 480 eV, dipole correction) relaxed up to 6 Å on each side of the interface, and the same atoms of each slab alone, for up to three pairs of endings. The values are those of the pair with the highest work of separation less the cost of its two cuts, which is the potential's less what the bare slabs gain in DFT. Band edges are those of the unstrained bulk crystals in HSE06, plus any spin–orbit shift from r²SCAN in VASP, lined up by the atoms' potentials in each slab's middle, and followed to the interface along any field there.", "check_against_measurements": {"summary": "The valence offsets were compared with published measurements on 103 pairs, whatever face was measured, and the conduction offsets on 40, many of them derived from measured gaps. They were 0.91 and 0.93 eV off (root mean square). Half of the valence offsets were within 0.38 eV, but 19 missed by over 1 eV, and the worst by 3.9 eV. Sorted afterwards, those with a face that is said to be made neutral by a partly filled plane, or with a warning of a field, did no better than predicting no change, and those with a gap of over 6 eV were about 1.2 eV off. The work and the dipole are unchecked. About a fifth of the library was added after this comparison: most of its magnets, ordered alloys and semimetals, every crystal of over 24 atoms, and those with Pr, Nd or a noble gas.", "properties": {"valence offset": {"bar": "missed, with a mean error in a change of 0.92 eV, against a bar of 0.35 and 1.76 for predicting no change", "least_change_taken_as_resolved": "0.95 eV"}, "conduction offset": {"bar": "missed, with a mean error in a change of 0.70 eV, against a bar of 0.35 and 1.42 for predicting no change", "least_change_taken_as_resolved": "0.95 eV"}}}, "known_limit": "Where our DFT code holds a lanthanide's 4f shell in the core, it uses pslibrary's PAW files with an added f projector. That projector was set by agreement with VASP, so a repeat in VASP isn't wholly independent. Our DFT code often warns that a k-mesh, which is shifted off Γ, lacks the crystal's symmetry. For 107 bulk crystals with that warning, the HSE06 gaps were within 0.1 eV of VASP's. Its effect on the slabs is untested.", "warnings": ["The 4f electrons of Sm are held in the core, as for a trivalent atom, by pslibrary's PAW files with an added f projector that was set by agreement with VASP.", "Nothing tests how far the two crystals would react in time, or whether this interface could be grown. Other faces, endings or oxygen contents can give very different values."], "substrate": {"formula": "BN", "space_group": "F-43m", "lattice_lengths_A": [3.611, 3.611, 3.611], "face": "(110)", "cells_in_the_ending": 1, "outer_planes_before_relaxing": "BN, BN at 1.3 Å, BN at 2.6 Å", "on_the_relaxed_bare_face": "each element's outermost atom lies at a depth of 0.0 Å for N and 0.2 Å for B", "hse06_gap_eV": 5.79, "r2scan_rvv10_gap_without_spin_orbit_coupling_eV": 4.96, "spin_orbit_coupling_included": false, "bare_ionisation_energy_eV": 7.97, "bare_electron_affinity_eV": 2.17}, "film": {"formula": "RbSmO2", "space_group": "R-3m", "lattice_lengths_A": [3.572, 3.572, 19.51], "face": "(10-14)", "cells_in_the_ending": 1, "outer_planes_before_relaxing": "RbSmO, O at 0.5 Å, RbSmO at 2.8 Å", "on_the_relaxed_bare_face": "each element's outermost atom lies at a depth of 0.0 Å for Rb, 0.2 Å for O and 0.4 Å for Sm", "note": "The lattice lengths are the unstrained crystal's, and the bare levels the strained film's.", "hse06_gap_eV": 4.88, "r2scan_rvv10_gap_without_spin_orbit_coupling_eV": 3.89, "spin_orbit_coupling_included": true, "bare_ionisation_energy_eV": 4.7, "bare_electron_affinity_eV": -0.19}, "fit": "1 cell of RbSmO₂(10-14) on 3 of BN(110), with [1-210] along [001], in 27.7 Å² and 94 atoms; the film is strained by +1.1% and −0.5% in the plane and +0.1% along its normal", "values": {"valence_offset_eV": -0.97, "conduction_offset_eV": -1.87, "work_of_separation_J_per_m2": 1.52, "shortest_distance_across_A": 1.48, "interface_dipole_eV": -4.24, "alignment": "staggered (type II), with the lower conduction edge in RbSmO₂ and the higher valence edge in BN"}, "standard_errors": {}, "definitions": {"valence_offset_eV": "The film's valence edge less the substrate's.", "conduction_offset_eV": "The film's conduction edge less the substrate's.", "work_of_separation_J_per_m2": "The energy to part the interface into two relaxed slabs, with the film still strained.", "shortest_distance_across_A": "The shortest distance between an atom of the substrate and one of the film.", "interface_dipole_eV": "How far joining raises the film's levels against the substrate's, from where a common vacuum level puts them."}, "search": ["the learned potential PET-MAD, with D3's dispersion, relaxed 32 placings, and has a work of separation of 1.66 J/m² for this one", "BN ends, before relaxing and in one cell of its face, in BN, BN at 1.3 Å, BN at 2.6 Å", "RbSmO₂ ends, before relaxing and in one cell of its face, in RbSmO, O at 0.5 Å, RbSmO at 2.8 Å", "the potential has no spin, and was given Y in place of Sm"], "other_endings": [], "bonding": "shortest distance across 1.48 Å (O–B, the film's atom first); contacts within 1.17 times their covalent radii and 0.7 Å of both atoms' shortest: O–B 3.6 per nm² at 1.48 Å, Sm–N 3.6 per nm² at 2.41 Å, Rb–N 7.2 per nm² at 2.77–2.86 Å, Rb–B 7.2 per nm² at 3.07–3.22 Å, Sm–B 3.6 per nm² at 3.08 Å", "structure": {"cell_A": [[0.0, 3.611, 0.0], [-7.659, 0.0, 0.0], [0.0, 0.0, 44.8]], "symbols": "B N B N B N B N B N B N B N B N B N B N B N B N B N B N B N B N B N B N B N B N B N B N B N B N B N B N B N B N B N B N B N B N B N O Rb Sm O O Rb Sm O O Rb Sm O O Rb Sm O O Rb Sm O O Rb Sm O O Rb Sm O", "substrate_atoms": 66, "positions_from_the_learned_potential_A": [[-5.11, 3.42, 7.24], [-3.83, 2.76, 7.02], [-3.83, 1.8, 8.25], [-5.11, 0.92, 8.26], [-5.11, 3.61, 9.59], [-3.83, 2.71, 9.57], [-3.83, 1.81, 10.84], [-5.11, 0.9, 10.84], [-5.11, 3.61, 12.12], [-3.83, 2.71, 12.12], [-3.83, 1.81, 13.39], [-5.11, 0.9, 13.39], [-5.11, 0.0, 14.67], [-3.83, 2.71, 14.67], [-3.83, 1.81, 15.94], [-5.11, 0.9, 15.94], [-5.12, 3.6, 17.18], [-3.83, 2.7, 17.21], [-3.83, 1.78, 18.48], [-5.11, 0.92, 18.49], [-5.11, 3.4, 19.47], [-3.83, 2.75, 19.74], [-2.55, 3.42, 7.24], [-1.28, 2.76, 7.02], [-1.28, 1.8, 8.25], [-2.55, 0.92, 8.26], [-2.55, 3.61, 9.59], [-1.28, 2.71, 9.57], [-1.28, 1.81, 10.84], [-2.55, 0.9, 10.84], [-2.55, 3.61, 12.12], [-1.28, 2.71, 12.12], [-1.28, 1.81, 13.39], [-2.55, 0.9, 13.39], [-2.55, 0.0, 14.67], [-1.28, 2.71, 14.67], [-1.28, 1.81, 15.94], [-2.55, 0.9, 15.94], [-2.55, 3.6, 17.18], [-1.27, 2.71, 17.22], [-1.25, 1.8, 18.52], [-2.55, 0.91, 18.5], [-2.56, 3.41, 19.5], [-1.31, 2.73, 19.75], [-0.0, 3.42, 7.24], [-6.38, 2.76, 7.02], [-6.38, 1.8, 8.25], [-0.0, 0.92, 8.26], [-7.66, 3.61, 9.59], [-6.38, 2.71, 9.57], [-6.38, 1.81, 10.84], [-7.66, 0.9, 10.84], [0.0, 3.61, 12.12], [-6.38, 2.71, 12.12], [-6.38, 1.81, 13.39], [-7.66, 0.9, 13.39], [-7.66, 0.0, 14.67], [-6.38, 2.71, 14.67], [-6.38, 1.81, 15.94], [0.0, 0.9, 15.94], [-7.66, 0.01, 17.25], [-6.39, 2.71, 17.21], [-6.41, 1.81, 18.53], [-0.0, 0.93, 18.55], [-7.64, 3.55, 19.95], [-6.35, 2.75, 19.74], [-4.66, 0.17, 37.52], [-7.11, 1.98, 37.78], [-3.31, 1.98, 37.28], [-1.74, 0.17, 37.17], [-3.11, 1.98, 35.12], [-5.54, 0.18, 34.91], [-1.59, 0.18, 34.92], [-0.15, 1.98, 34.65], [-1.55, 0.13, 32.6], [-3.89, 2.02, 32.37], [-0.06, 2.02, 32.37], [-6.23, 0.3, 32.14], [-7.56, 1.93, 29.98], [-2.24, 0.21, 29.76], [-6.07, 0.21, 29.76], [-4.58, 2.1, 29.53], [-5.91, 0.13, 27.37], [-0.59, 2.02, 27.14], [-4.42, 2.02, 27.14], [-2.93, 0.3, 26.91], [-4.3, 2.06, 24.87], [-6.65, 0.2, 24.56], [-2.83, 0.25, 24.64], [-1.29, 2.08, 24.29], [-2.77, 0.3, 22.41], [-5.14, 1.7, 21.99], [-1.5, 2.06, 22.01], [-0.04, 0.47, 21.3]], "relaxed_positions_A": [[-5.11, 3.42, 7.24], [-3.83, 2.76, 7.02], [-3.83, 1.8, 8.25], [-5.11, 0.92, 8.26], [-5.11, 3.61, 9.59], [-3.83, 2.71, 9.57], [-3.83, 1.81, 10.84], [-5.11, 0.9, 10.84], [-5.11, 3.61, 12.12], [-3.83, 2.71, 12.12], [-3.83, 1.81, 13.39], [-5.11, 0.9, 13.39], [-5.11, 0.0, 14.67], [-3.83, 2.71, 14.67], [-3.83, 1.81, 15.94], [-5.11, 0.9, 15.94], [-5.12, 3.6, 17.19], [-3.83, 2.7, 17.21], [-3.83, 1.78, 18.5], [-5.1, 0.91, 18.5], [-5.11, 3.41, 19.49], [-3.83, 2.75, 19.76], [-2.55, 3.42, 7.24], [-1.28, 2.76, 7.02], [-1.28, 1.8, 8.25], [-2.55, 0.92, 8.26], [-2.55, 3.61, 9.59], [-1.28, 2.71, 9.57], [-1.28, 1.81, 10.84], [-2.55, 0.9, 10.84], [-2.55, 3.61, 12.12], [-1.28, 2.71, 12.12], [-1.28, 1.81, 13.39], [-2.55, 0.9, 13.39], [-2.55, 0.0, 14.67], [-1.28, 2.71, 14.67], [-1.28, 1.81, 15.94], [-2.55, 0.9, 15.94], [-2.55, 3.6, 17.19], [-1.27, 2.71, 17.22], [-1.26, 1.8, 18.53], [-2.56, 0.91, 18.5], [-2.56, 3.42, 19.5], [-1.32, 2.74, 19.75], [-0.0, 3.42, 7.24], [-6.38, 2.76, 7.02], [-6.38, 1.8, 8.25], [-0.0, 0.92, 8.26], [-7.66, 3.61, 9.59], [-6.38, 2.71, 9.57], [-6.38, 1.81, 10.84], [-7.66, 0.9, 10.84], [0.0, 3.61, 12.12], [-6.38, 2.71, 12.12], [-6.38, 1.81, 13.39], [-7.66, 0.9, 13.39], [-7.66, 0.0, 14.67], [-6.38, 2.71, 14.67], [-6.38, 1.81, 15.94], [0.0, 0.9, 15.94], [-7.66, 0.01, 17.25], [-6.38, 2.71, 17.22], [-6.4, 1.81, 18.55], [-0.0, 0.93, 18.56], [-7.64, 3.56, 19.93], [-6.34, 2.75, 19.77], [-4.75, 0.23, 37.79], [-7.2, 2.04, 38.04], [-3.4, 2.04, 37.54], [-1.83, 0.23, 37.43], [-3.2, 2.04, 35.39], [-5.63, 0.24, 35.18], [-1.68, 0.23, 35.19], [-0.24, 2.04, 34.91], [-1.64, 0.19, 32.87], [-3.98, 2.08, 32.64], [-0.14, 2.08, 32.64], [-6.32, 0.36, 32.41], [-7.65, 1.99, 30.25], [-2.33, 0.27, 30.02], [-6.16, 0.27, 30.02], [-4.67, 2.16, 29.79], [-6.0, 0.19, 27.63], [-0.68, 2.08, 27.41], [-4.51, 2.08, 27.4], [-3.02, 0.36, 27.18], [-4.4, 2.11, 25.05], [-6.67, 0.26, 24.76], [-2.87, 0.3, 24.8], [-1.29, 2.12, 24.48], [-2.84, 0.35, 22.52], [-5.19, 1.73, 22.06], [-1.5, 2.12, 22.08], [-0.05, 0.47, 21.32]], "largest_force_eV_per_A": 0.057}, "notes_on_the_results": {"warnings": ["In the slab of RbSmO₂, the elements' potentials have shifted from the bulk's by amounts that differ by 0.37 eV, and their mean places its edges."]}, "run_times": ["structure search with the learned potential PET-MAD and D3 (94 atoms): 250 s on 16 vCPUs (AMD EPYC).", "r²SCAN+rVV10 potentials and edges of a bulk crystal in our DFT code, 2 runs (2 to 4 atoms): 5 to 6 s each on 16 vCPUs (AMD EPYC, Intel Xeon).", "HSE06 band edges of a bulk crystal in our DFT code (2 atoms): 6 s on 16 vCPUs (AMD EPYC).", "HSE06 band edges of a bulk crystal in our DFT code (4 atoms): 40 s on 16 vCPUs (AMD EPYC).", "r²SCAN+rVV10 relaxation of a slab in our DFT code, 3 runs (28 to 94 atoms): 43 to 175 s each on 16 vCPUs (AMD EPYC).", "r²SCAN+rVV10 single point of a slab in our DFT code, 3 runs (28 to 94 atoms): 17 to 56 s each on 16 vCPUs (AMD EPYC)."]}